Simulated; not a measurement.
{"series": "Single impacts of O on bare monoclinic HfO₂(-111), along the normal, aimed at point 1 of an evenly scattered sequence", "what_changes": "the impact's energy", "about": "These values are gathered from the members' own records, and the series may have further members that aren't given here. A pair of members is compared in the methods that have both. The methods disagree on it if two put it in opposite orders, each by more than any stated margin, and it's otherwise too close to tell if one is within that margin. Signs are counted likewise. A percentage is null where the mean size is within the margin. Agreement between methods doesn't show that they're right.", "quantities": [{"quantity": "the share of its energy that the projectile takes away, in %", "methods_and_checks": ["Each value is from one trajectory of a neutral atom into a slab at rest, by Born–Oppenheimer dynamics in VASP in the functional that is named. It hasn't been checked against measurements. The periodic cells are small, which can change what leaves and the damage. Such cells were tested against much larger ones with Ar, on a learned potential. Where either cell lost an atom off its top, both lost as many in about 70%. The counts of broken bonds differed by 28% of their mean. Bonds are judged by distance."], "members": [{"member": "5 eV", "note": "Nothing leaves within 252 fs. Once relaxed, the slab's remaining atoms are within 0.4 Å of their places, and no bond between them is broken or new. Its own record lists a doubt.", "r²SCAN": 0.0}, {"member": "25 eV", "note": "In r²SCAN: The O stays, and once relaxed lies 1.4 Å beneath the host's top, bonded to 3 Hf (2.05 to 2.14 Å). Nothing leaves within 258 fs. Once relaxed, atoms of the slab that have moved by over 1 Å: 1 O (it began 1.2 Å beneath the host's top). The furthest move is 2.73 Å. Bonds between its remaining atoms that are broken: 2 Hf–O. New ones: 1 Hf–O (2.20 Å).", "r²SCAN": 0.0}]}, {"quantity": "the projectile's greatest depth beneath the host's highest atom, in Å", "methods_and_checks": ["Each value is from one trajectory of a neutral atom into a slab at rest, by Born–Oppenheimer dynamics in VASP in the functional that is named. It hasn't been checked against measurements."], "members": [{"member": "5 eV", "note": "Its own record lists a doubt.", "r²SCAN": 0.93}, {"member": "25 eV", "r²SCAN": 3.07}]}, {"quantity": "the greatest kinetic energy of any of the slab's atoms, in eV", "methods_and_checks": ["Each value is from one trajectory of a neutral atom into a slab at rest, by Born–Oppenheimer dynamics in VASP in the functional that is named. It hasn't been checked against measurements."], "members": [{"member": "5 eV", "note": "Its own record lists a doubt.", "r²SCAN": 2.19}, {"member": "25 eV", "r²SCAN": 7.71}]}, {"quantity": "the potential energy at the step with the greatest force on the projectile, in eV", "methods_and_checks": ["Single points in VASP on structures from one r²SCAN trajectory for each member, counted from the slab at rest and the projectile far away. All the methods share those structures, and what an impact leaves is partly chance, so their agreement doesn't make a jump between members a trend. No such energy has been checked against a measurement."], "members": [{"member": "5 eV", "note": "Its own record lists a doubt.", "r²SCAN": 2.69, "r²SCAN+rVV10": 2.57, "PBEsol": 1.75, "RPBE": 3.29}, {"member": "25 eV", "r²SCAN": 7.55, "r²SCAN+rVV10": 7.43, "PBEsol": 6.51, "RPBE": 8.2}], "agreement": {"margin": 0.2, "all methods": {"on_each_member's_sign": {"agree": 2, "disagree": 0}, "on_each_pair's_order": {"agree": 1, "disagree": 0}}, "r²SCAN+rVV10 against r²SCAN": {"on_each_member's_sign": {"agree": 2, "disagree": 0}, "on_each_pair's_order": {"agree": 1, "disagree": 0}, "mean_difference": -0.12, "mean_absolute_difference_as_percent_of_the_mean_size": 2.3, "mean_absolute_difference_in_changes_between_members_as_percent_of_their_mean_size": 0.0}, "PBEsol against r²SCAN": {"on_each_member's_sign": {"agree": 2, "disagree": 0}, "on_each_pair's_order": {"agree": 1, "disagree": 0}, "mean_difference": -0.99, "mean_absolute_difference_as_percent_of_the_mean_size": 19.3, "mean_absolute_difference_in_changes_between_members_as_percent_of_their_mean_size": 2.1}, "RPBE against r²SCAN": {"on_each_member's_sign": {"agree": 2, "disagree": 0}, "on_each_pair's_order": {"agree": 1, "disagree": 0}, "mean_difference": 0.625, "mean_absolute_difference_as_percent_of_the_mean_size": 12.2, "mean_absolute_difference_in_changes_between_members_as_percent_of_their_mean_size": 1.0}}}, {"quantity": "the lasting energy of the relaxed slab and of all that left it, in eV", "methods_and_checks": ["Single points in VASP on structures from one r²SCAN trajectory for each member, counted from the slab at rest and the projectile far away. All the methods share those structures, and what an impact leaves is partly chance, so their agreement doesn't make a jump between members a trend. No such energy has been checked against a measurement. The periodic cells are small, which can change what leaves and the damage. Such cells were tested against much larger ones with Ar, on a learned potential. Where either cell lost an atom off its top, both lost as many in about 70%. The counts of broken bonds differed by 28% of their mean. Bonds are judged by distance."], "members": [{"member": "5 eV", "note": "Its own record lists a doubt.", "r²SCAN": -2.35, "r²SCAN+rVV10": -2.47, "PBEsol": -3.09, "RPBE": -2.07}, {"member": "25 eV", "r²SCAN": -1.86, "r²SCAN+rVV10": -1.99, "PBEsol": -2.17}]}]}